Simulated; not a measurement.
{"formula": "LaNiAl", "space_group": "P2_1/c", "property": "orbital make-up of the electronic states", "method": {"name": "r²SCAN, with Löwdin's projections of the states", "program": "our DFT code", "known_error": "In our tests on 61 crystals, our DFT code and VASP agreed within 0.05 eV on a centre and 1 point on a share nine times in ten, but another choice of orbitals often changes a share by 10 to 60% of itself, and typically moves a centre by 0.1 eV, or by 0.3 for an early metal's d and 0.7 for a metal's p."}, "notes": ["Our DFT code projects the states on free atoms' orbitals, made orthogonal by Löwdin's method, and our own script averages over energy, so counts and shares are approximate.", "A shell's centre is the mean energy of the middle 80% of its filled states, over all its element's atoms, and its marks are the means around their 10% and 90% points. Its count includes its share of the bonds, so a formally empty shell has one too.", "Energies are from the Fermi level, and states are counted down to −12 eV, or −17 for La 5d and Al 3p. A shell may have gaps between its marks, so its centre is a mean and needn't be a level. Weight in a distant band can pull a mark far out, and the centre too.", "Densities of states are of both spins, and are converged to about 5%, except beside narrow peaks and in dips. Those at the Fermi level are averaged over about 0.1 eV, so beside a steep edge they take in its tail.", "The rest of the states lies in shells that aren't named, such as most elements' outer s, or in no orbital, as between the atoms. Most metals' empty p shells aren't projected on, so their neighbours' counts and shares take in part of that weight.", "The d shell of La is wide enough to take in part of the neighbours' states, so its weight in the filled states and at the Fermi level can be too high.", "The f shell of La is empty in the free atom, so its count is mixed in from other states, and its weight in the filled states and at the Fermi level depends much on the projection."], "structure": {"cell": {"a": 5.959, "b": 6.45, "c": 8.178, "beta": 125.8}, "sites": [["La", "4e", 0.201, 0.1359, 0.409], ["Ni", "4e", 0.3624, 0.6188, 0.3362], ["Al", "4e", 0.2854, 0.6278, 0.5938]], "relaxed_in": "r²SCAN", "starting_structure": "a guess, made by putting other elements into another crystal's structure, and relaxing or resizing it with learned potentials"}, "values": {"filled_shells": {"La 5d": {"electrons_per_atom": 2.3, "centre_eV": -2.22, "lower_mark_eV": -5.2, "upper_mark_eV": -0.4}, "La 4f": {"electrons_per_atom": 0.2, "centre_eV": -1.57, "lower_mark_eV": -3.3, "upper_mark_eV": -0.3}, "Ni 3d": {"electrons_per_atom": 8.9, "centre_eV": -2.19, "lower_mark_eV": -3.0, "upper_mark_eV": -1.4}, "Al 3p": {"electrons_per_atom": 2.2, "centre_eV": -2.09, "lower_mark_eV": -4.4, "upper_mark_eV": -0.4}}, "states_at_the_fermi_level_per_eV_per_atom": 0.38, "mean_states_per_eV_per_atom_in_ranges_from_the_fermi_level": {"−1.5 to 0 eV": 0.66, "−0.3 to 0 eV": 0.49, "0 to 0.3 eV": 0.45, "0 to 1.5 eV": 0.67}, "shares_at_the_fermi_level_percent": {"La 5d": 41, "Al 3p": 23, "Ni 3d": 17, "La 4f": 5, "the rest": 13}, "states_at_the_fermi_level_per_eV_per_atom_of_its_element": {"La 5d": 0.47, "La 4f": 0.058, "Ni 3d": 0.19, "Al 3p": 0.27}}, "ground_state": {"method": "r²SCAN", "program": "our DFT code", "energy_above_hull_meV_per_atom": 0, "magnetic_order": "none"}, "notes_on_the_results": {"notes": ["Within 1.5 eV of the Fermi level the density of states, per eV and atom and averaged over about 0.1 eV, is highest (0.96) at +0.90 eV. It stays above half of that from +0.18 to +1.48 eV. Within 1.5 eV of the Fermi level it is lowest (0.36) at +0.05 eV."]}, "run_times": {"this_property": ["Our DFT code, r²SCAN single point with density of states (12 atoms, 6×6×6 k-mesh, 1,100-point k-mesh for the density of states): 35 s on 16 vCPUs (AMD EPYC)."]}}